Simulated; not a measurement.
{"formula": "YTiIr2", "space_group": "Fm-3m", "property": "plasma frequency and Fermi velocity", "method": {"name": "r²SCAN", "program": "The DFT code and BoltzTraP2 26.3.1", "known_error": "In our tests on 28 metals, its plasma frequencies missed the measured ones by 13% in the median and were mostly too high, most of all in the magnets Fe and FeSn, at 1.7 and 2.6 times the measured."}, "notes": ["BoltzTraP2 interpolated the bands from 104 irreducible k-points. The sums over the Fermi surface are at 300 K, without spin–orbit coupling. The plasma frequency is Drude's, unscreened. All electrons are taken to have one mean free path λ, which isn't calculated. Correlations that make electrons heavier are left out.", "These are the figures of the magnetic order that is given, and can change much with that order."], "caution": "The crystal's structure or ground state is in some doubt; see the notes after the results.", "structure": {"cell": {"a": 6.529}, "sites": [["Y", "4a", 0, 0, 0], ["Ti", "4b", 0.5, 0.5, 0.5], ["Ir", "8c", 0.25, 0.25, 0.25]], "relaxed_in": "r²SCAN", "starting_structure": "a guess, made by putting other elements into a known structure and scaling its cell"}, "values": {"plasma_frequency_eV": 4.54, "rms_fermi_velocity_1e5_m_per_s": 4.09, "resistivity_times_mean_free_path_1e-16_ohm_m2": 10.7, "spin_polarisation_of_current_percent": 53}, "ground_state": {"method": "r²SCAN", "program": "dft", "energy_above_hull_meV_per_atom": 290, "magnetic_order": "ferromagnetic", "kind_of_order_is_decided_in_this_method": false}, "notes_on_the_results": {"notes": ["The mean plasma frequency is 3.97 eV for the majority spin and 2.20 eV for the minority spin, which add in squares. In these sums the two spins have 0.42 and 0.40 states per eV and atom, with root-mean-square velocities of 5.01 and 2.82 × 10⁵ m/s. With one relaxation time, the current's spin polarisation is 53%, in favour of the majority spin.", "The remaining notes are on the crystal's structure and ground state.", "The magnetic order is undecided, since the lowest states are too close to rank with confidence. DFT often gives a metal weak moments that the real one lacks, so this one's may not be real.", "The moments vanish in a run with spin–orbit coupling, so the magnetic order that is given may exist only without it."]}, "run_times": {"this_property": ["r²SCAN single point with band energies, 2 runs (4 atoms, 15×15×15 k-mesh, spin-polarised): 15 s (bands at 45 k-points) and 21 s (bands at 104 k-points) on 4 vCPUs.", "r²SCAN single point with band energies (4 atoms, 15×15×15 k-mesh, bands at 320 k-points, spin-polarised): 12 s on 16 vCPUs (AMD EPYC).", "BoltzTraP2, band interpolation and Boltzmann transport, 2 runs (4 atoms, 9 bands): 10 s (104 irreducible k-points) and 11 s (45 irreducible k-points) on 4 vCPUs (Intel Xeon).", "Together these used 7.0 vCPU-minutes."]}}